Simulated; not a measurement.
{"formula": "Ba2WN3", "space_group": "P-1", "property": "band gap", "method": {"name": "HSE06, without phonons or spin–orbit coupling, but for the values that name the coupling", "program": "dft", "known_error": "In our tests on 150 semiconductors to which it gave 1 to 4 eV, HSE06 missed the measured gap by 0.3 eV on average, and was up to about 1 eV too narrow in ionic ones."}, "notes": ["HSE06's band edges were sought on its k-mesh, at points where the ground state's bands lie at or near their edges, and where its own levels pointed to a narrower gap. So a place that symmetry doesn't fix is usually taken from those bands, and is only rough.", "The change that spin–orbit coupling makes to the gap is from HSE06 made self-consistent with it.", "Coordinates of k are in the reciprocal axes of the conventional cell."], "structure": {"cell": {"a": 6.198, "b": 6.434, "c": 7.248, "alpha": 72.55, "beta": 68, "gamma": 63.55}, "sites": [["Ba", "2i", 0.0787, 0.192, 0.1799], ["Ba", "2i", 0.3423, 0.57, 0.292], ["W", "2i", 0.3552, 0.0601, 0.6888], ["N", "2i", 0.1132, 0.3509, 0.75], ["N", "2i", 0.3178, 0.915, 0.496], ["N", "2i", 0.4099, 0.8373, 0.9103]], "relaxed_in": "r²SCAN", "starting_structure": "a guess, made by putting other elements into a known structure and scaling its cell"}, "values": {"band_gap_eV": 1.28, "gap_type": "indirect", "valence_top_at": "near k = (0.11, 0.15, −0.13)", "conduction_bottom_at": "near k = (0.02, −0.33, 0.19)", "least_direct_gap_eV": 1.32, "least_direct_gap_at": "near k = (0.01, −0.32, 0.17)", "band_gap_with_spin_orbit_eV": 1.29, "least_direct_gap_with_spin_orbit_eV": 1.33}, "ground_state": {"method": "r²SCAN", "program": "dft", "energy_above_hull_meV_per_atom": 1, "band_gap_eV": 0.78, "band_gap_with_spin_orbit_eV": 0.79, "magnetic_order": "none"}, "notes_on_the_results": {"notes": ["At their nearest, the two edges' k-points lie 0.29 Å⁻¹ apart."]}, "run_times": {"this_property": ["HSE06 single point with band energies, 2 runs (12 atoms): 16 s (18 k-points, bands at 3 k-points) and 41 s (80 k-points, bands at 8 k-points) on 16 vCPUs (AMD EPYC).", "HSE06+SOC single point with band energies (12 atoms, 18 k-points, bands at 3 k-points): 97 s on 16 vCPUs (AMD EPYC).", "Together these used 41 vCPU-minutes."]}}